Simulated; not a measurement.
{"material": "P2₁/m HfS₃(001) on P6₃mc ZnO(11-20)", "family": "junctions of semiconductors and insulators", "design": {"substrate": "ZnO", "film": "HfS3", "fit": 1}, "method": "One abrupt interface between two stoichiometric slabs in vacuum, at 0 K, with the film strained to the substrate. Indices are on the axes of each space group's standard setting. Each crystal was relaxed beforehand in r²SCAN+rVV10 in VASP. The learned potential PET-MAD ranked its faces and endings, and with D3 chose the arrangement, and but for magnetic metals and some other magnets set the film's thinning and inner displacements and each slab's far face, which DFT holds as they are. r²SCAN+rVV10 in our DFT code (PAW, 480 eV, dipole correction) relaxed up to 6 Å on each side of the interface, and the same atoms of each slab alone, for up to three pairs of endings. The values are those of the pair with the highest work of separation less the cost of its two cuts, which is the potential's less what the bare slabs gain in DFT. Band edges are those of the unstrained bulk crystals in HSE06, plus any spin–orbit shift from r²SCAN in VASP, lined up by the atoms' potentials in each slab's middle, and followed to the interface along any field there.", "check_against_measurements": {"summary": "The valence offsets were compared with published measurements on 103 pairs, whatever face was measured, and the conduction offsets on 40, many of them derived from measured gaps. They were 0.91 and 0.93 eV off (root mean square). Half of the valence offsets were within 0.38 eV, but 19 missed by over 1 eV, and the worst by 3.9 eV. Sorted afterwards, those with a face that is said to be made neutral by a partly filled plane, or with a warning of a field, did no better than predicting no change, and those with a gap of over 6 eV were about 1.2 eV off. The work and the dipole are unchecked. About a fifth of the library was added after this comparison: most of its magnets, ordered alloys and semimetals, every crystal of over 24 atoms, and those with Pr, Nd or a noble gas.", "properties": {"valence offset": {"bar": "missed, with a mean error in a change of 0.92 eV, against a bar of 0.35 and 1.76 for predicting no change", "least_change_taken_as_resolved": "0.95 eV"}, "conduction offset": {"bar": "missed, with a mean error in a change of 0.70 eV, against a bar of 0.35 and 1.42 for predicting no change", "least_change_taken_as_resolved": "0.95 eV"}}}, "warnings": ["Nothing tests how far the two crystals would react in time, or whether this interface could be grown. Other faces, endings or oxygen contents can give very different values."], "substrate": {"formula": "ZnO", "space_group": "P6_3mc", "lattice_lengths_A": [3.232, 3.232, 5.202], "face": "(11-20)", "cells_in_the_ending": 1, "outer_planes_before_relaxing": "Zn₂O₂, Zn₂O₂ at 1.6 Å", "on_the_relaxed_bare_face": "each element's outermost atom lies at a depth of 0.0 Å for O and 0.2 Å for Zn", "hse06_gap_eV": 2.52, "r2scan_rvv10_gap_without_spin_orbit_coupling_eV": 1.19, "spin_orbit_coupling_included": true, "bare_ionisation_energy_eV": 7.15, "bare_electron_affinity_eV": 4.63}, "film": {"formula": "HfS3", "space_group": "P2_1/m", "lattice_lengths_A": [5.096, 3.591, 8.996], "face": "(001)", "cells_in_the_ending": 1, "outer_planes_before_relaxing": "S₂, Hf at 1.6 Å, S at 2.5 Å", "on_the_relaxed_bare_face": "each element's outermost atom lies at a depth of 0.0 Å for S and 1.5 Å for Hf", "note": "The lattice lengths are the unstrained crystal's, and the bare levels the strained film's.", "hse06_gap_eV": 1.94, "r2scan_rvv10_gap_without_spin_orbit_coupling_eV": 1.41, "spin_orbit_coupling_included": true, "bare_ionisation_energy_eV": 6.66, "bare_electron_affinity_eV": 4.72}, "fit": "3 cells of HfS₃(001) on 2 of ZnO(11-20), with [100] along [0001], in 58.2 Å² and 184 atoms; the film is strained by +3.9% and +2.1% in the plane and −1.8% along its normal", "values": {"valence_offset_eV": -0.35, "conduction_offset_eV": -0.94, "work_of_separation_J_per_m2": 0.37, "shortest_distance_across_A": 2.8, "interface_dipole_eV": -0.84, "alignment": "staggered (type II), with the lower conduction edge in HfS₃ and the higher valence edge in ZnO"}, "standard_errors": {}, "definitions": {"valence_offset_eV": "The film's valence edge less the substrate's.", "conduction_offset_eV": "The film's conduction edge less the substrate's.", "work_of_separation_J_per_m2": "The energy to part the interface into two relaxed slabs, with the film still strained.", "shortest_distance_across_A": "The shortest distance between an atom of the substrate and one of the film.", "interface_dipole_eV": "How far joining raises the film's levels against the substrate's, from where a common vacuum level puts them."}, "search": ["the learned potential PET-MAD, with D3's dispersion, relaxed 32 placings, and has a work of separation of 0.41 J/m² for this one", "ZnO ends, before relaxing and in one cell of its face, in Zn₂O₂, Zn₂O₂ at 1.6 Å", "HfS₃ ends, before relaxing and in one cell of its face, in S₂, Hf at 1.6 Å, S at 2.5 Å"], "other_endings": [], "bonding": "shortest distance across 2.80 Å (S–Zn, the film's atom first); contacts within 1.17 times their covalent radii and 0.7 Å of both atoms' shortest: none", "structure": {"cell_A": [[5.202, 0.0, 0.0], [0.0, 11.196, 0.0], [0.0, 0.0, 60.48]], "symbols": "Zn Zn O O Zn Zn O O Zn Zn O O Zn Zn O O Zn Zn O O Zn Zn O O Zn Zn O O Zn Zn O O Zn Zn O O Zn Zn O O Zn Zn O O Zn Zn O O Zn Zn O O Zn Zn O O Zn Zn O O Zn Zn O O Zn Zn O O Zn Zn O O Zn Zn O O Zn Zn O O Zn Zn O O Zn Zn O O Zn Zn O O Zn Zn O O Zn Zn O O Zn Zn O O Zn Zn O O Zn Zn O O S S Hf S S Hf S S S S Hf S S Hf S S S S Hf S S Hf S S S S Hf S S Hf S S S S Hf S S Hf S S S S Hf S S Hf S S S S Hf S S Hf S S S S Hf S S Hf S S S S Hf S S Hf S S", "substrate_atoms": 112, "positions_from_the_learned_potential_A": [[5.06, 0.71, 7.1], [2.47, 4.9, 7.1], [3.24, 0.98, 6.85], [0.64, 4.63, 6.86], [5.2, 3.69, 8.42], [2.6, 1.91, 8.42], [3.23, 3.76, 8.47], [0.63, 1.84, 8.48], [5.19, 0.92, 10.11], [2.59, 4.68, 10.11], [3.22, 0.95, 10.07], [0.62, 4.65, 10.07], [0.0, 3.73, 11.69], [2.6, 1.87, 11.69], [3.23, 3.73, 11.69], [0.63, 1.87, 11.69], [0.0, 0.93, 13.31], [2.6, 4.66, 13.31], [3.23, 0.93, 13.31], [0.63, 4.66, 13.31], [0.0, 3.73, 14.93], [2.6, 1.87, 14.93], [3.23, 3.73, 14.93], [0.63, 1.87, 14.93], [0.0, 0.93, 16.54], [2.6, 4.66, 16.54], [3.23, 0.93, 16.54], [0.63, 4.66, 16.54], [0.0, 3.73, 18.16], [2.6, 1.87, 18.16], [3.23, 3.73, 18.16], [0.63, 1.87, 18.16], [0.0, 0.93, 19.77], [2.6, 4.66, 19.77], [3.23, 0.93, 19.77], [0.63, 4.66, 19.77], [0.0, 3.73, 21.39], [2.6, 1.87, 21.39], [3.23, 3.73, 21.39], [0.63, 1.87, 21.39], [0.01, 0.92, 23.0], [2.6, 4.67, 23.01], [3.24, 0.92, 22.98], [0.63, 4.66, 23.0], [0.01, 3.73, 24.61], [2.61, 1.87, 24.58], [3.23, 3.74, 24.61], [0.64, 1.87, 24.59], [0.02, 0.89, 26.22], [2.62, 4.71, 26.24], [3.26, 0.93, 26.2], [0.64, 4.66, 26.24], [5.14, 3.52, 27.67], [2.53, 2.06, 27.58], [3.29, 3.77, 27.77], [0.69, 1.79, 27.77], [5.06, 6.31, 7.1], [2.47, 10.49, 7.1], [3.24, 6.58, 6.85], [0.64, 10.23, 6.86], [5.2, 9.29, 8.42], [2.6, 7.51, 8.42], [3.23, 9.36, 8.47], [0.63, 7.44, 8.48], [5.19, 6.51, 10.11], [2.59, 10.28, 10.11], [3.22, 6.55, 10.07], [0.62, 10.25, 10.07], [0.0, 9.33, 11.69], [2.6, 7.46, 11.69], [3.23, 9.33, 11.69], [0.63, 7.46, 11.69], [0.0, 6.53, 13.31], [2.6, 10.26, 13.31], [3.23, 6.53, 13.31], [0.63, 10.26, 13.31], [0.0, 9.33, 14.93], [2.6, 7.46, 14.93], [3.23, 9.33, 14.93], [0.63, 7.46, 14.93], [0.0, 6.53, 16.54], [2.6, 10.26, 16.54], [3.23, 6.53, 16.54], [0.63, 10.26, 16.54], [0.0, 9.33, 18.16], [2.6, 7.46, 18.16], [3.23, 9.33, 18.16], [0.63, 7.46, 18.16], [0.0, 6.53, 19.77], [2.6, 10.26, 19.77], [3.23, 6.53, 19.77], [0.63, 10.26, 19.77], [0.0, 9.33, 21.39], [2.6, 7.46, 21.39], [3.23, 9.33, 21.39], [0.63, 7.46, 21.39], [0.0, 6.53, 23.01], [2.61, 10.26, 23.02], [3.23, 6.53, 23.0], [0.63, 10.26, 23.0], [0.01, 9.3, 24.62], [2.6, 7.48, 24.62], [3.24, 9.34, 24.62], [0.63, 7.44, 24.61], [0.01, 6.53, 26.27], [2.62, 10.26, 26.28], [3.24, 6.55, 26.24], [0.65, 10.25, 26.22], [5.14, 9.27, 27.77], [2.54, 7.6, 27.74], [3.26, 9.34, 27.83], [0.66, 7.53, 27.75], [0.51, 1.11, 53.62], [2.58, 1.09, 53.63], [1.55, 2.97, 52.11], [4.16, 2.97, 51.22], [1.55, 1.1, 50.3], [4.15, 1.1, 49.41], [3.11, 2.98, 47.91], [5.18, 2.96, 47.89], [1.72, 1.13, 44.87], [3.79, 1.09, 44.87], [2.76, 2.97, 43.36], [0.16, 2.97, 42.46], [2.75, 1.11, 41.54], [0.15, 1.1, 40.65], [4.31, 2.98, 39.14], [1.18, 2.96, 39.13], [2.92, 1.13, 36.11], [4.99, 1.09, 36.11], [3.96, 2.97, 34.6], [1.36, 2.96, 33.71], [3.94, 1.1, 32.77], [1.29, 1.1, 31.9], [0.34, 3.12, 30.39], [2.4, 2.88, 30.46], [0.51, 4.85, 53.62], [2.58, 4.82, 53.63], [1.55, 6.7, 52.11], [4.16, 6.7, 51.22], [1.55, 4.83, 50.3], [4.15, 4.84, 49.41], [3.11, 6.71, 47.91], [5.18, 6.69, 47.89], [1.72, 4.86, 44.87], [3.79, 4.82, 44.87], [2.76, 6.71, 43.36], [0.16, 6.7, 42.46], [2.75, 4.84, 41.54], [0.15, 4.84, 40.65], [4.31, 6.71, 39.14], [1.18, 6.69, 39.13], [2.92, 4.86, 36.11], [4.99, 4.82, 36.11], [3.96, 6.71, 34.6], [1.39, 6.73, 33.72], [3.98, 4.85, 32.79], [1.42, 4.85, 31.94], [0.31, 6.67, 30.5], [2.37, 6.72, 30.28], [0.51, 8.58, 53.62], [2.58, 8.56, 53.63], [1.55, 10.43, 52.11], [4.16, 10.43, 51.22], [1.55, 8.57, 50.3], [4.15, 8.57, 49.41], [3.11, 10.45, 47.91], [5.18, 10.42, 47.89], [1.72, 8.59, 44.87], [3.79, 8.56, 44.87], [2.76, 10.44, 43.36], [0.16, 10.43, 42.46], [2.75, 8.57, 41.54], [0.15, 8.57, 40.65], [4.31, 10.45, 39.14], [1.18, 10.42, 39.13], [2.92, 8.59, 36.11], [4.99, 8.56, 36.11], [3.96, 10.44, 34.6], [1.34, 10.43, 33.69], [3.97, 8.57, 32.77], [1.38, 8.57, 31.88], [0.4, 10.34, 30.2], [2.45, 10.51, 30.48]], "relaxed_positions_A": [[5.06, 0.71, 7.1], [2.47, 4.9, 7.1], [3.24, 0.98, 6.85], [0.64, 4.63, 6.86], [5.2, 3.69, 8.42], [2.6, 1.91, 8.42], [3.23, 3.76, 8.47], [0.63, 1.84, 8.48], [5.19, 0.92, 10.11], [2.59, 4.68, 10.11], [3.22, 0.95, 10.07], [0.62, 4.65, 10.07], [0.0, 3.73, 11.69], [2.6, 1.87, 11.69], [3.23, 3.73, 11.69], [0.63, 1.87, 11.69], [0.0, 0.93, 13.31], [2.6, 4.66, 13.31], [3.23, 0.93, 13.31], [0.63, 4.66, 13.31], [0.0, 3.73, 14.93], [2.6, 1.87, 14.93], [3.23, 3.73, 14.93], [0.63, 1.87, 14.93], [0.0, 0.93, 16.54], [2.6, 4.66, 16.54], [3.23, 0.93, 16.54], [0.63, 4.66, 16.54], [0.0, 3.73, 18.16], [2.6, 1.87, 18.16], [3.23, 3.73, 18.16], [0.63, 1.87, 18.16], [0.0, 0.93, 19.77], [2.6, 4.66, 19.77], [3.23, 0.93, 19.77], [0.63, 4.66, 19.77], [0.0, 3.73, 21.39], [2.6, 1.87, 21.39], [3.23, 3.73, 21.39], [0.63, 1.87, 21.39], [0.01, 0.92, 23.0], [2.6, 4.67, 23.0], [3.24, 0.92, 22.99], [0.63, 4.67, 23.0], [0.0, 3.73, 24.6], [2.61, 1.88, 24.58], [3.23, 3.74, 24.61], [0.64, 1.87, 24.6], [0.02, 0.89, 26.22], [2.61, 4.71, 26.23], [3.25, 0.93, 26.2], [0.64, 4.66, 26.23], [5.11, 3.52, 27.63], [2.51, 2.07, 27.57], [3.27, 3.77, 27.78], [0.67, 1.8, 27.78], [5.06, 6.31, 7.1], [2.47, 10.49, 7.1], [3.24, 6.58, 6.85], [0.64, 10.23, 6.86], [5.2, 9.29, 8.42], [2.6, 7.51, 8.42], [3.23, 9.36, 8.47], [0.63, 7.44, 8.48], [5.19, 6.51, 10.11], [2.59, 10.28, 10.11], [3.22, 6.55, 10.07], [0.62, 10.25, 10.07], [0.0, 9.33, 11.69], [2.6, 7.46, 11.69], [3.23, 9.33, 11.69], [0.63, 7.46, 11.69], [0.0, 6.53, 13.31], [2.6, 10.26, 13.31], [3.23, 6.53, 13.31], [0.63, 10.26, 13.31], [0.0, 9.33, 14.93], [2.6, 7.46, 14.93], [3.23, 9.33, 14.93], [0.63, 7.46, 14.93], [0.0, 6.53, 16.54], [2.6, 10.26, 16.54], [3.23, 6.53, 16.54], [0.63, 10.26, 16.54], [0.0, 9.33, 18.16], [2.6, 7.46, 18.16], [3.23, 9.33, 18.16], [0.63, 7.46, 18.16], [0.0, 6.53, 19.77], [2.6, 10.26, 19.77], [3.23, 6.53, 19.77], [0.63, 10.26, 19.77], [0.0, 9.33, 21.39], [2.6, 7.46, 21.39], [3.23, 9.33, 21.39], [0.63, 7.46, 21.39], [0.0, 6.53, 23.0], [2.61, 10.26, 23.01], [3.23, 6.53, 23.0], [0.63, 10.26, 23.0], [0.0, 9.31, 24.61], [2.6, 7.48, 24.6], [3.23, 9.34, 24.62], [0.63, 7.45, 24.61], [0.01, 6.52, 26.26], [2.61, 10.27, 26.28], [3.24, 6.56, 26.23], [0.64, 10.24, 26.22], [5.11, 9.24, 27.73], [2.52, 7.62, 27.69], [3.24, 9.35, 27.85], [0.64, 7.51, 27.78], [0.52, 1.12, 53.7], [2.59, 1.09, 53.71], [1.56, 2.97, 52.19], [4.16, 2.97, 51.3], [1.56, 1.1, 50.38], [4.16, 1.11, 49.49], [3.11, 2.98, 47.99], [5.19, 2.96, 47.97], [1.72, 1.13, 44.95], [3.8, 1.09, 44.95], [2.76, 2.98, 43.44], [0.16, 2.97, 42.54], [2.76, 1.11, 41.62], [0.16, 1.11, 40.73], [4.32, 2.98, 39.22], [1.19, 2.96, 39.21], [2.93, 1.13, 36.19], [5.0, 1.09, 36.19], [3.96, 2.98, 34.68], [1.36, 2.97, 33.79], [3.95, 1.11, 32.85], [1.31, 1.11, 31.97], [0.33, 3.08, 30.46], [2.4, 2.91, 30.52], [0.52, 4.85, 53.7], [2.59, 4.83, 53.71], [1.56, 6.7, 52.19], [4.16, 6.7, 51.3], [1.56, 4.84, 50.38], [4.16, 4.84, 49.49], [3.11, 6.72, 47.99], [5.19, 6.69, 47.97], [1.72, 4.86, 44.95], [3.8, 4.83, 44.95], [2.76, 6.71, 43.44], [0.16, 6.7, 42.54], [2.76, 4.84, 41.62], [0.16, 4.84, 40.73], [4.32, 6.72, 39.22], [1.19, 6.69, 39.21], [2.93, 4.86, 36.19], [5.0, 4.83, 36.19], [3.96, 6.71, 34.68], [1.39, 6.72, 33.79], [3.98, 4.85, 32.86], [1.4, 4.85, 32.0], [0.3, 6.67, 30.55], [2.37, 6.73, 30.34], [0.52, 8.58, 53.7], [2.59, 8.56, 53.71], [1.56, 10.44, 52.19], [4.16, 10.44, 51.3], [1.56, 8.57, 50.38], [4.16, 8.57, 49.49], [3.11, 10.45, 47.99], [5.19, 10.42, 47.97], [1.72, 8.6, 44.95], [3.8, 8.56, 44.95], [2.76, 10.44, 43.44], [0.16, 10.44, 42.54], [2.76, 8.57, 41.62], [0.16, 8.57, 40.73], [4.32, 10.45, 39.22], [1.19, 10.42, 39.21], [2.93, 8.6, 36.19], [5.0, 8.56, 36.19], [3.96, 10.44, 34.68], [1.34, 10.44, 33.77], [3.97, 8.58, 32.85], [1.38, 8.57, 31.95], [0.39, 10.36, 30.27], [2.45, 10.5, 30.54]], "largest_force_eV_per_A": 0.056}, "notes_on_the_results": {"warnings": ["In the slab of HfS₃, the elements' potentials have shifted from the bulk's by amounts that differ by 0.30 eV, and their mean places its edges."]}, "run_times": ["structure search with the learned potential PET-MAD and D3 (184 atoms): 340 s on 16 vCPUs (AMD EPYC).", "r²SCAN+rVV10 potentials and edges of a bulk crystal in our DFT code, 2 runs (4 to 8 atoms): 4 to 7 s each on 16 vCPUs (AMD EPYC, Intel Xeon).", "HSE06 band edges of a bulk crystal in our DFT code, 2 runs (4 to 8 atoms): 13 s each on 16 vCPUs (Intel Xeon).", "r²SCAN+rVV10 relaxation of a slab in our DFT code, 3 runs (72 to 184 atoms): 84 to 548 s each on 16 vCPUs (AMD EPYC, Intel Xeon).", "r²SCAN+rVV10 single point of a slab in our DFT code, 3 runs (72 to 184 atoms): 40 to 203 s each on 16 vCPUs (AMD EPYC)."]}